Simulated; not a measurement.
{"reaction": "TiBr4 + H2O2 → Ti(OOH)Br3 + HBr", "what": "Protolysis in the gas: the OOH of H2O2 takes the place of Br on Ti, and that leaves with its H.", "about": "One reaction of two uncharged molecules in the gas. The first is a precursor for atomic layer or chemical vapour deposition, a fragment of one or the product of its earlier exchanges, and the other a co-reactant, etchant, by-product or radical that it may meet. Such reactions run where doses overlap, and are only analogues of those on a surface. The reaction was listed by rule, so the same pair may react faster in another way, and its molecules may never have been made. Each is taken as a monomer, though some, such as BH3 and many of Al's, dimerise. Formulas show which atoms are joined, and no multiple bonds.", "method": {"program": "PySCF 2.15.1, in Gaussian basis sets with density fitting. Elements beyond Kr have scalar-relativistic core potentials, and lighter ones no relativity.", "search": "The learned potential OrbMol-v2 searched each molecule's shapes, conformers and spins. It sought the path from random guesses with the bonds half made, and by drawing the free molecules together, and followed each saddle down on both sides. Isomers of one complex are taken to interconvert freely.", "structures": "The lowest few forms of each molecule and the lowest path's saddles were relaxed in ωB97X-D3(BJ), in def2-TZVP with def2-SVP on C and H. So were that path's intermediates, and the reactants' complex and the deepest one where the potential binds them by over 34 kJ/mol, in one whole spin. That functional also gave the harmonic vibrations (by finite differences), the dipoles, the Mayer bond orders and the Hirshfeld charges, whose free atoms are spherical, spin-restricted Hartree–Fock ones.", "energies": "Single points on those structures in def2-TZVPD, with no counterpoise correction. ωB97M-V is the main method, and each molecule has the spin that is lowest in it. Open shells are unrestricted, and so is a singlet saddle, pair's complex or molecule with a partly filled d shell, where ωB97X-D3(BJ) finds that lower. Those states were tested for stability only in that functional, from which the others start. The d⁰ molecules of Cr, Ru and Os were tested too, unless a doubt says otherwise, but are taken as open shells only where all four functionals prefer that by 8 kJ/mol or more, since exact exchange favours it. Other singlet molecules are restricted and untested. r²SCAN has no exact exchange, and usually puts barriers too low. Spin–orbit coupling is left out, but for the levels of free O, OH and halogen atoms, which are from separate first-order PBE0 runs in our DFT code.", "CCSD(T)": "On restricted Hartree–Fock orbitals with a frozen core, in def2-TZVPP, plus MP2's change on going to def2-QZVPP. It isn't extrapolated to a complete basis. Transition metals' outer s and p shells, and the d shells of Ga to Br and In to I, are correlated in these valence bases with no counterpoise correction, which overbinds their saddles and complexes (by up to 26 kJ/mol, or 39%, in a few tests in MP2).", "thermal_terms": "Ideal gases at 1 bar, of rigid rotors with unscaled harmonic vibrations, each in one conformer. The entropy of modes under about 100 cm⁻¹ is damped by Grimme's formula. All the methods share these terms.", "rates": "Transition-state theory from the free reactants over each saddle, with Eckart's tunnelling. That is in series with their meeting, as hard spheres 5 Å across, and with the products' parting, by detailed balance with such a meeting (or for a single product, with its falling apart at kT/h). They're forward rates, in the limit of high pressure, with any complex in a steady state. An error of 10 kJ/mol changes one eightfold at 300 °C. The shared entropies' error can be tenfold too, and isn't in the spread."}, "known_errors": ["Against measurements on small molecules, ωB97M-V missed three of our five marks. Its reaction enthalpies are off by 7 kJ/mol on average (8%) in 27 cases with no transition metal, which passed, and by 20 (24%) in 14 with one, which missed. Its 16 rates of abstraction are off threefold on average, which passed. Its 12 other rates are off twentyfold, and their changes between like cases by 106%, which missed. The worst are its only two of transition metals: Ti(NMe2)4 with NH3 is ten million times too slow, for no known reason, and Fe(CO)4 with H2, which changes spin, 20,000 times too fast. Its 20 activation energies are off by 7 kJ/mol (42%), which missed. In that order CCSD(T), which lacks that Ti case, is off by 6%, 16%, elevenfold, eightfold and 21%. Four more cases have no calculated rate. Nearly all the rates are of silanes and germanes, and none is of Mo, W, Ru, Rh or Ir, nor of an exchange between centres, a silylation, an addition to an oxo or a transfer of O.", "In 47 random cases with a rate, most of them small, a separate search from other random starts gave one over ten times higher in 1 (2%), by 300,000 times, and over ten times lower in 2.", "DFT refines only the potential's lowest saddle for a stage, unless that fails. "], "molecules": {"TiBr4": {"spin": "singlet", "reacting_bonds": ["Ti–Br 2.30 Å, order 1.24"], "dipole_D": 0.0, "symmetry_number": 12}, "H2O2": {"spin": "singlet", "reacting_bonds": ["H–O 0.97 Å, order 0.98"], "dipole_D": 1.85, "symmetry_number": 2}, "Ti(OOH)Br3": {"spin": "singlet", "reacting_bonds": ["Ti–O 1.83 Å, order 0.98; summed over that group's 2 donor atoms, 1.38"], "dipole_D": 2.32, "symmetry_number": 1}, "HBr": {"spin": "singlet", "reacting_bonds": ["H–Br 1.42 Å, order 0.99"], "dipole_D": 0.95, "symmetry_number": 1}}, "reaction_enthalpy_at_298_K_kJ_mol": {"ωB97M-V": -13.4, "PW6B95-D3(BJ)": -4.1, "PBE0-D3(BJ)": -2.9, "r²SCAN-D4": -16.7, "CCSD(T)": -7.6, "range": "13.8 kJ/mol, 154% of their mean size", "signs": "agree"}, "of_which_zero_point_kJ_mol": -9.2, "reaction_entropy_at_298_K_J_mol_K": 1.0, "ωB97M-V_reaction_free_energy_at_1_bar_kJ_mol": {"100 °C": -14.0, "200 °C": -14.6, "300 °C": -15.4, "400 °C": -16.4}, "paths": [{"whole_spin": "singlet", "tries": 216, "path": "The lowest found. A lower one may exist.", "stages": [{"saddle_between": "the reactants' complex and the products' complex, by descents in DFT", "imaginary_mode_cm-1": "716i", "enthalpy_over_the_free_reactants_at_298_K_kJ_mol": {"ωB97M-V": 19.6, "PW6B95-D3(BJ)": 18.9, "PBE0-D3(BJ)": 13.4, "r²SCAN-D4": -2.9, "CCSD(T)": 20.4, "range": "23.3 kJ/mol, 155% of their mean size", "signs": "differ"}, "of_which_zero_point_kJ_mol": -7.9, "entropy_at_298_K_J_mol_K": -160.7, "parting": ["Ti–Br 3.11 Å, order 0.30", "H–O 1.25 Å, order 0.39"], "forming": ["Ti–O 2.00 Å, order 0.59; summed over that group's 2 donor atoms, 1.05", "H–Br 1.66 Å, order 0.57"], "charge_on_the_first_reactants_atoms_e": -0.12, "structure_Å": "Ti 0.00 0.00 0.00; Br -1.36 1.26 1.37; Br -0.20 2.40 -1.97; Br -0.09 -2.11 0.91; Br 2.21 0.64 0.28; O -1.19 -0.20 -1.59; H -1.12 1.02 -1.87; O 0.12 -0.57 -2.01; H 0.44 0.24 -2.50"}], "lowest_complexes_found": [{"what": "the reactants' complex", "enthalpy_over_the_free_reactants_at_298_K_kJ_mol": {"ωB97M-V": -32.5, "PW6B95-D3(BJ)": -31.0, "PBE0-D3(BJ)": -31.1, "r²SCAN-D4": -34.5, "range": "3.5 kJ/mol, 11% of their mean size", "signs": "agree"}, "entropy_at_298_K_J_mol_K": -143.6, "parting": ["Ti–Br 2.36 Å, order 1.07", "H–O 0.98 Å, order 0.93"], "forming": ["Ti–O 2.30 Å, order 0.30; summed over that group's 2 donor atoms, 0.34", "H–Br 2.41 Å, order 0.07"], "charge_on_the_first_reactants_atoms_e": -0.13}]}], "rates": {"°C": [100, 200, 300, 400], "log10_rate_constant_cm3_per_molecule_and_s": {"ωB97M-V": [-17.4, -16.8, -16.3, -15.9], "PW6B95-D3(BJ)": [-17.3, -16.7, -16.2, -15.9], "PBE0-D3(BJ)": [-16.6, -16.1, -15.7, -15.4], "r²SCAN-D4": [-14.4, -14.4, -14.3, -14.2], "CCSD(T)": [-17.6, -16.9, -16.4, -16.0], "range": [3.2, 2.5, 2.1, 1.8]}, "ωB97M-V_log10_chance_per_collision": [-8.0, -7.4, -7.0, -6.6], "ωB97M-V_limited_at_300_°C_by": "a saddle", "ωB97M-V_tunnelling_factor_at_the_highest_saddle": [1.4, 1.2, 1.2, 1.1]}, "run_times": ["search over shapes, conformers and spins, with the learned potential OrbMol-v2, 4 runs (2 to 7 atoms): 14 to 23 s each on 4 vCPUs (AMD EPYC, Intel Xeon).", "ωB97X-D3(BJ) relaxations and vibrations, and single points in four functionals, in PySCF, 2 runs (5 to 7 atoms): 581 to 1,373 s each on 8 vCPUs (AMD EPYC).", "ωB97X-D3(BJ) relaxations and vibrations, and single points in four functionals, in PySCF, 2 runs (2 to 4 atoms): 10 to 23 s each on 4 vCPUs (AMD EPYC).", "search for a reaction's path, with the learned potential OrbMol-v2, 2 runs (9 atoms): 174 to 337 s each on 16 vCPUs (AMD EPYC).", "ωB97X-D3(BJ) saddle search and vibrations, and single points in four functionals, in PySCF (9 atoms): 2,913 s on 16 vCPUs (AMD EPYC).", "ωB97X-D3(BJ) relaxation of a complex, its vibrations, and single points in four functionals, in PySCF (9 atoms): 1,207 s on 16 vCPUs (AMD EPYC).", "CCSD(T) in a triple-zeta basis, and MP2 in that and a quadruple-zeta one, in PySCF (9 atoms): 3,209 s on 32 vCPUs (Intel Xeon).", "CCSD(T) in a triple-zeta basis, and MP2 in that and a quadruple-zeta one, in PySCF, 2 runs (5 to 7 atoms): 996 to 1,900 s each on 16 vCPUs (AMD EPYC).", "CCSD(T) in a triple-zeta basis, and MP2 in that and a quadruple-zeta one, in PySCF, 2 runs (2 to 4 atoms): 6 to 10 s each on 4 vCPUs (AMD EPYC)."]}